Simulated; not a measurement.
{"series": "Paramagnetic defects on a site of Ga in wurtzite GaN, at the charge +3", "what_changes": "what is there (a small v is a vacancy)", "about": "These values are gathered from the members' own records, and the series may have further members that aren't given here. A pair of members is compared in the methods that have both. The methods disagree on it if two put it in opposite orders, each by more than any stated margin, and it's otherwise too close to tell if one is within that margin. Signs are counted likewise. A percentage is null where the mean size is within the margin. Agreement between methods doesn't show that they're right.", "quantities": [{"quantity": "the principal hyperfine coupling of ⁶⁹Ga, for the shell and along the axis where it's largest in HSE06, in MHz", "methods_and_checks": ["These are calculated by DFT in VASP, in HSE06, a dielectric-dependent PBE0, r²SCAN and PBEsol, all at HSE06's static structure, with no spin–orbit coupling. Even in the hybrids, a small isotropic part can be off by tens of per cent or more for that reason, as each record's tests on radicals show. Each cell has one k-point. For the same spin density a coupling goes as 1/S. Against measured couplings, HSE06's median error in size was 7% for nuclei other than transition-metal guests' own, which passed our check, and 39% for those, which missed it: d³ and d⁵ ions were too small, and the d⁷ and d⁸ ions of Co, Ni and Cu too large."], "members": [{"member": "N_Ga, S = 1/2", "HSE06": -112.0, "DD-PBE0": -109.0, "r²SCAN": -117.0, "PBEsol": -99.0}, {"member": "Os_Ga, S = 1", "note": "the PAW file's error in its metal's a is large", "HSE06": 27.9, "DD-PBE0": 30.0, "r²SCAN": 34.3, "PBEsol": 39.5}, {"member": "Re_Ga, S = 1/2", "HSE06": 71.8, "DD-PBE0": 75.8, "r²SCAN": 87.4, "PBEsol": 94.3}], "agreement": {"margin": 1.0, "all methods": {"on_each_member's_sign": {"agree": 3, "disagree": 0}, "on_each_pair's_order": {"agree": 3, "disagree": 0}}, "DD-PBE0 against HSE06": {"on_each_member's_sign": {"agree": 3, "disagree": 0}, "on_each_pair's_order": {"agree": 3, "disagree": 0}, "mean_difference": 3.03, "mean_absolute_difference_as_percent_of_the_mean_size": 4.3, "mean_absolute_difference_in_changes_between_members_as_percent_of_their_mean_size": 1.0}, "r²SCAN against HSE06": {"on_each_member's_sign": {"agree": 3, "disagree": 0}, "on_each_pair's_order": {"agree": 3, "disagree": 0}, "mean_difference": 5.67, "mean_absolute_difference_as_percent_of_the_mean_size": 12.8, "mean_absolute_difference_in_changes_between_members_as_percent_of_their_mean_size": 11.2}, "PBEsol against HSE06": {"on_each_member's_sign": {"agree": 3, "disagree": 0}, "on_each_pair's_order": {"agree": 3, "disagree": 0}, "mean_difference": 15.7, "mean_absolute_difference_as_percent_of_the_mean_size": 22.2, "mean_absolute_difference_in_changes_between_members_as_percent_of_their_mean_size": 5.9}}}, {"quantity": "the principal hyperfine coupling of ¹⁴N, for the shell and along the axis where it's largest in HSE06, in MHz", "methods_and_checks": ["These are calculated by DFT in VASP, in HSE06, a dielectric-dependent PBE0, r²SCAN and PBEsol, all at HSE06's static structure, with no spin–orbit coupling. Even in the hybrids, a small isotropic part can be off by tens of per cent or more for that reason, as each record's tests on radicals show. Each cell has one k-point. For the same spin density a coupling goes as 1/S. Against measured couplings, HSE06's median error in size was 7% for nuclei other than transition-metal guests' own, which passed our check, and 39% for those, which missed it: d³ and d⁵ ions were too small, and the d⁷ and d⁸ ions of Co, Ni and Cu too large."], "members": [{"member": "N_Ga, S = 1/2", "HSE06": 110.0, "DD-PBE0": 106.0, "r²SCAN": 134.0, "PBEsol": 84.5}, {"member": "Os_Ga, S = 1", "note": "the PAW file's error in its metal's a is large", "HSE06": -4.22, "DD-PBE0": -4.29, "r²SCAN": -0.06, "PBEsol": -3.74}, {"member": "Re_Ga, S = 1/2", "HSE06": 7.36, "DD-PBE0": 7.11, "r²SCAN": 9.79, "PBEsol": 6.23}], "agreement": {"margin": 1.0, "all methods": {"on_each_member's_sign": {"agree": 2, "disagree": 0, "too_close_to_tell": 1}, "on_each_pair's_order": {"agree": 3, "disagree": 0}}, "DD-PBE0 against HSE06": {"on_each_member's_sign": {"agree": 3, "disagree": 0}, "on_each_pair's_order": {"agree": 3, "disagree": 0}, "mean_difference": -1.44, "mean_absolute_difference_as_percent_of_the_mean_size": 3.6, "mean_absolute_difference_in_changes_between_members_as_percent_of_their_mean_size": 3.4}, "r²SCAN against HSE06": {"on_each_member's_sign": {"agree": 2, "disagree": 0, "too_close_to_tell": 1}, "on_each_pair's_order": {"agree": 3, "disagree": 0}, "mean_difference": 10.2, "mean_absolute_difference_as_percent_of_the_mean_size": 25.2, "mean_absolute_difference_in_changes_between_members_as_percent_of_their_mean_size": 18.9}, "PBEsol against HSE06": {"on_each_member's_sign": {"agree": 3, "disagree": 0}, "on_each_pair's_order": {"agree": 3, "disagree": 0}, "mean_difference": -8.72, "mean_absolute_difference_as_percent_of_the_mean_size": 22.3, "mean_absolute_difference_in_changes_between_members_as_percent_of_their_mean_size": 22.7}}}]}